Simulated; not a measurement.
{"film": "amorphous In–Ga–Zn oxide (In:Ga:Zn = 3:2:1)", "defect": "one H in an oxygen vacancy", "series": "Single H atoms in oxygen vacancies in amorphous In–Ga–Zn oxide (In:Ga:Zn = 3:2:1), from site to site", "method": "Plane-wave PAW DFT in our DFT code, at the one k-point (¼, ¼, ¼) and at the film's own fixed lattice. r²SCAN found the structures, with the middle of a smooth cutoff at 330 eV in the searches and then at 540 eV. HSE06, DD-PBE0 and HISS are single points at those structures, at 510 eV. DD-PBE0 has 1/ε∞ = 0.267 of exact exchange, by the film's calculated ε∞, and HISS is a double range-separated hybrid. An even number of electrons was relaxed without spin, and then tested for a lower magnetic state in r²SCAN, but in the hybrids only at saddles with a narrow gap. \"HSE06, relaxed\" is no single point, but has each structure converged again in HSE06. At each charge DFT relaxed starting structures about the site, and for a full shell that stayed there a learned potential proposed more. The lowest form at the site was taken, which needn't be the lowest in the cell. Where hops were searched, it then settled, step by step, into any lower minimum that it reaches with its electrons kept, either over less than 0.2 eV or, if that minimum is no hop away, by a way no higher than its lowest hop. Values are for the settled form unless they say otherwise. Only forms with the H on metal were searched, and a hydroxyl beside trapped electrons may lie lower. Further electrons count as the defect's if a metal within 4.2 Å of the H has a good share of them, so their trap may be a new bond beside it. Some starts at −1 moved metals or an O by 1 to 3 Å to make room for one, and how fast such a form arises is unknown. The learned potential followed up only the first round of those starts, and only where that gave a new or lower form. A hop moves an O or H by over 1.5 Å to another site, or changes what an H is bonded to. It keeps any trapped electrons at every minimum and saddle on its way, and in r²SCAN has a barrier back of at least 0.15 eV. Its barrier is r²SCAN's highest saddle over the start, with no zero-point energy or correction for images. Where it has several, those within 0.1 eV of that one were tested too, and some lower ones, as where its prefactor is large. Its rate adds the waiting time over any of them that lengthens the wait by a quarter or more in some method. An untested one may still be the slowest. A rate is along that one way, and counts no time in any minimum but the start. A hop's end may fall further. A single hop may be undone, so these aren't the activation energies of diffusion. Climbing-image nudged elastic bands (NEBs) ran towards the likeliest neighbouring minima. A saddle was sought at each hump, and any that converged was relaxed down both sides, until saddles, or NEBs with no hump, joined the two ends, or a few rounds had run. The lowest hops found are given, with each sort of end in turn. Rates are from harmonic transition-state theory with quantum modes and no thermal expansion, times Skodje and Truhlar's tunnelling factor for a parabolic barrier. A prefactor is one saddle's rate divided by exp(−barrier/kT), so it includes the zero-point energy, which the barrier leaves out. Every method's rate has r²SCAN's prefactor, in which any other mode within 15 cm⁻¹ of zero counts as 15. The modes are the whole cell's, at the lower cutoff. Structures and charges are r²SCAN's. In, Ga and Zn count as bonded to O within 2.65, 2.35 and 2.5 Å, and to H within 2.45, 2.2 and 2.25. A bond to O is broken or made if it passes that by 0.15 Å on both sides. Coordinates are in Å from the O, the vacant site, the H or the middle of two H.", "film's_making": "The film is modelled by 8 cubic, periodic and stoichiometric cells of 174 atoms, with no surface and no hydrogen of their own. A learned potential cooled each from a melt, at 10 K/ps from 1,900 to 700 K, at no pressure. r²SCAN relaxed the cells to zero pressure, though a cube keeps a shear stress of about 1 GPa, and aged them: it put a vacancy (neutral, and +2) or a proton at each O, or a hydride beside each metal atom, relaxed, undid that and relaxed again, and kept any form that was over 0.04 eV lower with no O–O or metal–metal bond. A wider search can still find lower ones. A sputtered or ALD film isn't made so, and its structure may differ.", "known_errors": "At 34 sites r²SCAN's search was repeated with twice the effort and another seed. Of their 50 lowest barriers, 37 stayed within 0.05 eV. The rest moved by a median of 24%, and three several-fold, mostly as the defect began in another form. At the full cutoff and with opposite finite differences, 12 hops' r²SCAN prefactors moved by 0.08 of a decade (root mean square; 20%), but the harmonic approximation itself wasn't tested. Converged again in cells eight times as large, in r²SCAN at the lower cutoff, 61 barriers moved by 0.10 eV (root mean square; 12% of their mean), and most where the defect rearranges the film widely. Nine more had saddles whose filled level lay over r²SCAN's conduction edge or within 0.3 eV of it, and at least four of those ionised. Even with their electrons kept at the defect, the nine fell by 25% on average (17% in HSE06 at those structures), and two by over 75%. At the same structures, 31 r²SCAN barriers differed in VASP by 0.05 eV (root mean square; 6%). Against the RPA at the same structures, 36 barriers of defects with H were on average 12% lower in r²SCAN, and 7 to 8% in HSE06 and DD-PBE0, while HISS's scattered by 12%. For 24 of bare vacancies, the root mean square difference was 5% in HSE06 and DD-PBE0, 10% in r²SCAN and 14% in HISS.", "lab_check": "We found no measured barrier or rate that is known to be this defect's, so these values are unchecked. Models of films' anneals and transistors' drift that were built on like calculations have missed their tests against measurements.", "cell": {"atoms": "In36 Ga24 Zn12 O102", "side_Å": 13.09, "film's_density_g/cm³": 6.15}, "site": "cell 6, site 150 (InGaZn), an O that was chosen at random, apart from its cell's others", "charges": [{"charge": "+1", "start": {"vacant_O_site_in_the_perfect_film": {"its_metals_(and_how_many_O_each_has)": "Ga at 1.82 Å (4 O), Zn at 1.88 Å (4 O), In at 2.14 Å (5 O)", "Bader_charge_e": -1.28, "electron's_potential_energy_over_the_mean_at_O_eV": 0.2}, "hydrogen_is": "H on metal", "hydrogen": [{"nearest_O_Å": 2.502, "its_metals": "Zn at 1.64 Å (3 O), Ga at 1.72 Å (4 O)", "Bader_charge_e": -0.45}]}, "search": "36 relaxations at neighbouring places, 29 NEBs and 31 saddles", "hops": [{"hop": "from H on metal to a hydroxyl", "saddles_on_the_way": 1, "H_moves_Å": [1.53], "film's_change": {"furthest_move": "O by 0.65 Å", "move_over_0.5_Å": "2 O and 1 Ga", "bonds_broken": "2 In–O, 1 Ga–O and 1 Zn–O", "bonds_made": "2 In–O"}, "saddle": {"its_unstable_mode_moves_most": "H", "hydrogen": [{"nearest_O_Å": 1.456, "its_metals": "Zn at 1.81 Å (3 O), Ga at 2.00 Å (4 O)", "Bader_charge_e": -0.07}], "atoms_within_3.5_Å_of_the_moving_H_xyz": "H 0.00 0.00 0.00; O -0.90 -1.04 0.48; Zn 1.79 -0.22 -0.15; Ga -0.17 1.64 -1.14; O -1.32 0.37 -2.04; Ga -2.39 -0.24 1.20; Ga -1.19 -1.45 -2.32; O 2.07 -2.13 0.31; O -2.33 1.61 1.18; In 0.04 -2.71 1.47; O 2.62 0.57 1.53; In 1.27 2.10 1.88; O 0.59 -1.92 -2.42; O 0.90 3.05 0.14; O -0.21 1.29 3.13; O 1.03 2.31 -2.37", "imaginary_wavenumber_cm⁻¹": 1234}, "end": {"hydrogen_is": "a hydroxyl", "hydrogen": [{"nearest_O_Å": 0.979, "next_O_Å": 2.46, "between_those_O_Å": 3.02, "nearest_O's_metals": "Ga at 1.88 Å (4 O), In at 2.21 Å (6 O)", "Bader_charge_e": 0.54}], "trapped_electrons": {"of_the_highest_filled_level": "Zn with 3 O has 18% (and gains 0.48 e), Ga with 3 O has 17% (and gains 0.63 e)", "closest_of_those_metals": "Zn–Ga at 2.70 Å, against 3.25 in the perfect film"}}, "end_over_the_start_eV": {"r²SCAN": 0.03, "HSE06": -0.09, "DD-PBE0": -0.08, "HISS": -0.03, "HSE06, relaxed": -0.08}, "barrier_eV": {"r²SCAN": 0.81, "HSE06": 0.79, "DD-PBE0": 0.81, "HISS": 0.93, "HSE06, relaxed": 0.8}, "barrier's_range_across_methods": {"eV": 0.14, "percent_of_their_mean": 16}, "zero-point_change_eV": -0.07, "rates": {"100 °C": {"prefactor_THz": 68.0, "log10_of_the_rate_per_second": {"r²SCAN": 2.9, "HSE06": 3.1, "DD-PBE0": 2.9, "HISS": 1.3, "HSE06, relaxed": 3.1}, "range_in_decades": 1.8, "H's_rate_over_D's": 4.0}, "250 °C": {"prefactor_THz": 23.0, "log10_of_the_rate_per_second": {"r²SCAN": 5.6, "HSE06": 5.7, "DD-PBE0": 5.5, "HISS": 4.4, "HSE06, relaxed": 5.7}, "range_in_decades": 1.3, "H's_rate_over_D's": 2.3}, "400 °C": {"prefactor_THz": 15.0, "log10_of_the_rate_per_second": {"r²SCAN": 7.1, "HSE06": 7.2, "DD-PBE0": 7.1, "HISS": 6.2, "HSE06, relaxed": 7.2}, "range_in_decades": 1.0, "H's_rate_over_D's": 1.9}}}, {"hop": "from H on metal to a hydroxyl", "saddles_on_the_way": 1, "H_moves_Å": [2.28], "film's_change": {"furthest_move": "O by 0.52 Å", "move_over_0.5_Å": "2 O", "bonds_broken": "2 In–O, 2 Ga–O and 1 Zn–O", "bonds_made": "2 In–O"}, "saddle": {"its_unstable_mode_moves_most": "H", "hydrogen": [{"nearest_O_Å": 1.298, "next_O_Å": 2.65, "between_those_O_Å": 2.59, "nearest_O's_metals": "Ga at 1.93 Å (4 O), In at 2.09 Å (5 O), In at 2.21 Å (5 O)", "Bader_charge_e": 0.09}], "atoms_within_3.5_Å_of_the_moving_H_xyz": "H 0.00 0.00 0.00; O -0.28 1.02 -0.75; Zn 0.47 -1.26 1.25; Ga -1.78 0.85 0.45; In 1.21 2.35 0.18; O -0.64 2.00 1.62; O 1.08 -1.24 -2.27; O -2.73 -0.52 -0.35; In 0.66 0.88 -2.62; O 2.34 1.19 -1.24; O 2.53 -1.33 0.72; Ga 2.50 -1.62 -1.11; O -0.83 -2.96 -0.88; O 1.28 -0.47 2.99", "imaginary_wavenumber_cm⁻¹": 1351}, "end": {"hydrogen_is": "a hydroxyl", "hydrogen": [{"nearest_O_Å": 0.976, "next_O_Å": 2.21, "between_those_O_Å": 2.87, "nearest_O's_metals": "Ga at 2.01 Å (3 O), In at 2.13 Å (6 O), In at 2.41 Å (5 O)", "Bader_charge_e": 0.59}], "trapped_electrons": {"of_the_highest_filled_level": "Ga with 3 O has 22% (and gains 0.72 e), Zn with 3 O has 15% (and gains 0.33 e)", "closest_of_those_metals": "Ga–Zn at 2.73 Å, against 3.25 in the perfect film"}}, "end_over_the_start_eV": {"r²SCAN": 0.71, "HSE06": 0.75, "DD-PBE0": 0.78, "HISS": 1.03, "HSE06, relaxed": 0.73}, "barrier_eV": {"r²SCAN": 1.53, "HSE06": 1.67, "DD-PBE0": 1.72, "HISS": 2.06, "HSE06, relaxed": 1.67}, "barrier's_range_across_methods": {"eV": 0.54, "percent_of_their_mean": 31}, "zero-point_change_eV": -0.1, "rates": {"100 °C": {"prefactor_THz": 280.0, "log10_of_the_rate_per_second": {"r²SCAN": -6.2, "HSE06": -8.1, "DD-PBE0": -8.8, "HISS": -13.4, "HSE06, relaxed": -8.1}, "range_in_decades": 7.3, "H's_rate_over_D's": 5.1}, "250 °C": {"prefactor_THz": 60.0, "log10_of_the_rate_per_second": {"r²SCAN": -0.9, "HSE06": -2.3, "DD-PBE0": -2.8, "HISS": -6.1, "HSE06, relaxed": -2.3}, "range_in_decades": 5.2, "H's_rate_over_D's": 2.4}, "400 °C": {"prefactor_THz": 35.0, "log10_of_the_rate_per_second": {"r²SCAN": 2.1, "HSE06": 1.1, "DD-PBE0": 0.7, "HISS": -1.9, "HSE06, relaxed": 1.0}, "range_in_decades": 4.0, "H's_rate_over_D's": 1.9}}}, {"hop": "H moves among the metals", "saddles_on_the_way": 1, "H_moves_Å": [4.38], "film's_change": {"furthest_move": "O by 0.92 Å", "move_over_0.5_Å": "4 O", "bonds_broken": "3 In–O", "bonds_made": "1 In–O, 2 Ga–O and 1 Zn–O"}, "saddle": {"its_unstable_mode_moves_most": "H", "hydrogen": [{"nearest_O_Å": 2.4, "its_metals": "In at 1.85 Å (5 O), Ga at 2.16 Å (4 O)", "Bader_charge_e": -0.43}], "atoms_within_3.5_Å_of_the_moving_H_xyz": "H 0.00 0.00 0.00; In 0.92 1.14 -1.14; Ga -1.18 1.21 1.34; O -0.19 2.38 0.28; O -2.22 -0.28 1.05; O 1.82 -1.24 -1.18; O -0.27 -2.55 0.67; Ga 0.55 -2.52 -1.00; O 2.69 1.51 0.04; Ga -2.07 -2.15 1.05; O -2.45 0.42 -2.03; Zn 1.03 -1.33 2.73; O 2.61 -0.67 1.86; Ga 3.07 -1.33 0.19; O -0.14 1.94 2.83; In 1.62 2.67 1.47; O 1.13 0.80 -3.21", "imaginary_wavenumber_cm⁻¹": 281}, "end": {"hydrogen_is": "H on metal", "hydrogen": [{"nearest_O_Å": 2.711, "its_metals": "In at 1.92 Å (5 O), In at 2.05 Å (5 O)", "Bader_charge_e": -0.48}]}, "end_over_the_start_eV": {"r²SCAN": 0.95, "HSE06": 0.93, "DD-PBE0": 0.95, "HISS": 1.07, "HSE06, relaxed": 0.93}, "barrier_eV": {"r²SCAN": 2.32, "HSE06": 2.39, "DD-PBE0": 2.42, "HISS": 2.7, "HSE06, relaxed": 2.39}, "barrier's_range_across_methods": {"eV": 0.38, "percent_of_their_mean": 16}, "zero-point_change_eV": -0.11, "rates": {"100 °C": {"prefactor_THz": 670.0, "log10_of_the_rate_per_second": {"r²SCAN": -16.4, "HSE06": -17.4, "DD-PBE0": -17.9, "HISS": -21.6, "HSE06, relaxed": -17.4}, "range_in_decades": 5.1, "H's_rate_over_D's": 1.6}, "250 °C": {"prefactor_THz": 390.0, "log10_of_the_rate_per_second": {"r²SCAN": -7.7, "HSE06": -8.4, "DD-PBE0": -8.7, "HISS": -11.4, "HSE06, relaxed": -8.4}, "range_in_decades": 3.7, "H's_rate_over_D's": 1.4}, "400 °C": {"prefactor_THz": 310.0, "log10_of_the_rate_per_second": {"r²SCAN": -2.8, "HSE06": -3.4, "DD-PBE0": -3.6, "HISS": -5.7, "HSE06, relaxed": -3.4}, "range_in_decades": 2.9, "H's_rate_over_D's": 1.4}}}]}], "note_on_the_runs": "A run of rough relaxations has up to four, with the time of all and the steps of the longest.", "run_times": ["rough r²SCAN relaxations of a search, in our DFT code, 9 runs (174 atoms): 268 to 509 s each on 8 vCPUs (AMD EPYC).", "rough r²SCAN bands, with their saddles and descents, in our DFT code, 29 runs (174 atoms): 110 to 2,070 s each on 8 vCPUs (AMD EPYC, Intel Xeon).", "r²SCAN saddle search and single point, in our DFT code, 3 runs (174 atoms): 197 to 248 s each on 8 vCPUs (AMD EPYC).", "single points in HSE06, DD-PBE0, HISS, with the search for lower states, in our DFT code, 6 runs (174 atoms): 38 to 96 s each on one H200.", "HSE06 saddle search and single point, in our DFT code, 3 runs (174 atoms): 29 to 30 s each on one H200.", "r²SCAN relaxation and single point, in our DFT code, 3 runs (174 atoms): 160 to 202 s each on 8 vCPUs (AMD EPYC).", "HSE06 relaxation and single point, in our DFT code, 3 runs (174 atoms): 21 to 24 s each on one H200.", "the whole cell's rough r²SCAN force constants, by finite differences, in our DFT code, 4 runs (174 atoms): 175 to 188 s each on one H200."]}